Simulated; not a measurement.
{"formula": "Mn2Pd8As", "space_group": "P4/mmm", "property": "Bader charges", "method": {"name": "r²SCAN, with Bader's analysis of the density", "program": "our DFT code", "known_error": "In our tests on over 100 crystals, our DFT code's and VASP's mean charges of an element differed by 0.01 e in the median, and by about 0.3 e at most, in perchlorates, where our DFT code's match a calculation with all the electrons."}, "notes": ["Sites are numbered by element in the order of the structure's list, and are given only where an element's atoms differ by 0.05 e or more.", "A Bader charge is not an oxidation state: in a salt it's usually smaller, and in an alloy it also counts how the atoms share the space.", "Our own script averages the atoms' charges, and gives any maximum of the density on a bond between two like atoms of a non-metal or metalloid to those atoms.", "Electrons between the atoms, as in an electride, count as an atom's unless the density has a maximum there.", "The remaining notes are on the crystal's structure and ground state.", "r²SCAN can give a metal moments that are too large, or that the real one lacks, and can choose the wrong order."], "caution": "The crystal's structure or ground state is in some doubt; see the notes after the results.", "values": {"mean_charges_e": {"Mn": 0.97, "Pd": -0.27, "As": 0.22}, "charges_of_unlike_sites_e": {"Pd1": -0.36, "Pd2": -0.34, "Pd3": -0.2}, "mean_basin_volumes_Å3": {"Mn": 11.0, "Pd": 16.6, "As": 13.9}}, "structure": {"cell": {"a": 3.957, "c": 10.755}, "sites": [["Mn", "2g", 0, 0, 0.3232], ["Pd", "2e", 0, 0.5, 0.5], ["Pd", "2h", 0.5, 0.5, 0.3211], ["Pd", "4i", 0, 0.5, 0.1396], ["As", "1c", 0.5, 0.5, 0]], "relaxed_in": "r²SCAN", "starting_structure": "a guess, made by putting other elements into another crystal's structure, and relaxing or resizing it with learned potentials"}, "ground_state": {"method": "r²SCAN", "program": "our DFT code", "energy_above_hull_meV_per_atom": 3, "magnetic_order": "antiferromagnetic", "kind_of_order_is_decided_in_this_method": false}, "notes_on_the_results": {"notes": ["The remaining notes are on the crystal's structure and ground state.", "The magnetic order is undecided, since the lowest states are too close to rank with confidence."]}, "run_times": {"this_property": ["Our DFT code, r²SCAN single point with Bader charges (22 atoms, 324 k-points, spin-polarised): 51 s on 16 vCPUs (AMD EPYC)."]}}